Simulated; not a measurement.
{"material": "Pm-3m TlCl(110) on Cmc2₁ Mg₂PN₃(100)", "family": "junctions of semiconductors and insulators", "design": {"substrate": "Mg2PN3", "film": "TlCl", "fit": 1}, "method": "One abrupt interface between two stoichiometric slabs in vacuum, at 0 K, with the film strained to the substrate. Indices are on the axes of each space group's standard setting. Each crystal was relaxed beforehand in r²SCAN+rVV10 in VASP. The learned potential PET-MAD ranked its faces and endings, and with D3 chose the arrangement, and but for magnetic metals and some other magnets set the film's thinning and inner displacements and each slab's far face, which DFT holds as they are. r²SCAN+rVV10 in our DFT code (PAW, 480 eV, dipole correction) relaxed up to 6 Å on each side of the interface, and the same atoms of each slab alone, for up to three pairs of endings. The values are those of the pair with the highest work of separation less the cost of its two cuts, which is the potential's less what the bare slabs gain in DFT. Band edges are those of the unstrained bulk crystals in HSE06, plus any spin–orbit shift, lined up by the atoms' potentials in each slab's middle, and followed to the interface along any field there. The spin–orbit shifts of TlCl are HSE06's own, on that build. They're how far the whole zone's edges move, against the mean potential, when the coupling is turned on.", "check_against_measurements": {"summary": "The valence offsets were compared with published measurements on 103 pairs, whatever face was measured, and the conduction offsets on 40, many of them derived from measured gaps. They were 0.91 and 0.93 eV off (root mean square). Half of the valence offsets were within 0.38 eV, but 19 missed by over 1 eV, and the worst by 3.9 eV. Sorted afterwards, those with a face that is said to be made neutral by a partly filled plane, or with a warning of a field, did no better than predicting no change, and those with a gap of over 6 eV were about 1.2 eV off. The work and the dipole are unchecked. About a fifth of the library was added after this comparison: most of its magnets, ordered alloys and semimetals, every crystal of over 24 atoms, and those with Pr, Nd or a noble gas.", "properties": {"valence offset": {"bar": "missed, with a mean error in a change of 0.92 eV, against a bar of 0.35 and 1.76 for predicting no change", "least_change_taken_as_resolved": "0.95 eV"}, "conduction offset": {"bar": "missed, with a mean error in a change of 0.70 eV, against a bar of 0.35 and 1.42 for predicting no change", "least_change_taken_as_resolved": "0.95 eV"}}}, "warnings": ["Nothing tests how far the two crystals would react in time, or whether this interface could be grown. Other faces, endings or oxygen contents can give very different values."], "caution": "Some of these results are doubtful; see the notes after them.", "substrate": {"formula": "Mg2PN3", "space_group": "Cmc2_1", "lattice_lengths_A": [9.699, 5.637, 4.687], "face": "(100)", "cells_in_the_ending": 1, "outer_planes_before_relaxing": "Mg₂N₂, P₂N₂ at 1.6 Å, Mg₂N₂ at 3.1 Å", "on_the_relaxed_bare_face": "each element's outermost atom lies at a depth of 0.0 Å for Mg, 0.1 Å for N and 1.5 Å for P", "hse06_gap_eV": 5.15, "r2scan_rvv10_gap_without_spin_orbit_coupling_eV": 4.32, "spin_orbit_coupling_included": false, "bare_ionisation_energy_eV": 4.44, "bare_electron_affinity_eV": -0.7}, "film": {"formula": "TlCl", "space_group": "Pm-3m", "lattice_lengths_A": [3.796, 3.796, 3.796], "face": "(110)", "cells_in_the_ending": 1, "outer_planes_before_relaxing": "TlCl, TlCl at 2.7 Å", "on_the_relaxed_bare_face": "each element's outermost atom lies at a depth of 0.0 Å for Tl and 0.0 Å for Cl", "note": "The lattice lengths are the unstrained crystal's, and the bare levels the strained film's.", "hse06_gap_eV": 2.22, "r2scan_rvv10_gap_without_spin_orbit_coupling_eV": 2.37, "spin_orbit_coupling_included": true, "bare_ionisation_energy_eV": 6.07, "bare_electron_affinity_eV": 3.85}, "fit": "5 cells of TlCl(110) on 4 of Mg₂PN₃(100), with [1-10] along [010], in 105.7 Å² and 262 atoms; the film is strained by +5.0% and −1.2% in the plane and −1.4% along its normal", "values": {"valence_offset_eV": -0.94, "conduction_offset_eV": -3.86, "work_of_separation_J_per_m2": 0.78, "shortest_distance_across_A": 2.51, "interface_dipole_eV": 0.69, "alignment": "staggered (type II), with the lower conduction edge in TlCl and the higher valence edge in Mg₂PN₃"}, "standard_errors": {}, "definitions": {"valence_offset_eV": "The film's valence edge less the substrate's.", "conduction_offset_eV": "The film's conduction edge less the substrate's.", "work_of_separation_J_per_m2": "The energy to part the interface into two relaxed slabs, with the film still strained.", "shortest_distance_across_A": "The shortest distance between an atom of the substrate and one of the film.", "interface_dipole_eV": "How far joining raises the film's levels against the substrate's, from where a common vacuum level puts them."}, "search": ["the learned potential PET-MAD, with D3's dispersion, relaxed 32 placings, and has a work of separation of 0.79 J/m² for this one", "Mg₂PN₃ ends, before relaxing and in one cell of its face, in Mg₂N₂, P₂N₂ at 1.6 Å, Mg₂N₂ at 3.1 Å", "TlCl ends, before relaxing and in one cell of its face, in TlCl, TlCl at 2.7 Å"], "other_endings": [], "bonding": "shortest distance across 2.51 Å (Tl–N, the film's atom first); contacts within 1.17 times their covalent radii and 0.7 Å of both atoms' shortest: Tl–N 1.9 per nm² at 2.51–2.52 Å, Cl–Mg 4.7 per nm² at 2.53–2.66 Å, Tl–Mg 2.8 per nm² at 2.96–3.05 Å", "structure": {"cell_A": [[0.0, 5.637, 0.0], [-18.746, 0.0, 0.0], [0.0, 0.0, 50.4]], "symbols": "Mg Mg N N P P N N N N Mg Mg Mg Mg N N P P N N N N Mg Mg Mg Mg N N P P N N N N Mg Mg Mg Mg N N P P N N N N Mg Mg Mg Mg N N P P N N N N Mg Mg Mg Mg N N P P N N N N Mg Mg Mg Mg N N P P N N N N Mg Mg Mg Mg N N P P N N N N Mg Mg Mg Mg N N P P N N N N Mg Mg Mg Mg N N P P N N N N Mg Mg Mg Mg N N P P N N N N Mg Mg Mg Mg N N P P N N N N Mg Mg Mg Mg N N P P N N N N Mg Mg Mg Mg N N P P N N N N Mg Mg Mg Mg N N P P N N N N Mg Mg Mg Mg N N P P N N N N Mg Mg Tl Cl Tl Cl Tl Cl Tl Cl Tl Cl Tl Cl Tl Cl Tl Cl Tl Cl Tl Cl Tl Cl Tl Cl Tl Cl Tl Cl Tl Cl Tl Cl Tl Cl Tl Cl Tl Cl Tl Cl Tl Cl Tl Cl Tl Cl Tl Cl Tl Cl Tl Cl Tl Cl Tl Cl Tl Cl Tl Cl Tl Cl Tl Cl Tl Cl Tl Cl Tl Cl", "substrate_atoms": 192, "positions_from_the_learned_potential_A": [[-11.68, 1.9, 7.15], [-9.34, 3.74, 7.15], [-9.59, 1.73, 7.25], [-11.93, 3.91, 7.26], [-11.61, 4.71, 8.62], [-13.96, 0.93, 8.62], [-9.95, 5.02, 8.65], [-12.29, 0.61, 8.65], [-11.95, 3.92, 10.01], [-9.6, 1.71, 10.01], [-9.38, 3.76, 10.24], [-11.73, 1.88, 10.24], [-11.72, 4.7, 11.91], [-9.38, 0.94, 11.91], [-9.61, 4.53, 12.14], [-11.95, 1.11, 12.14], [-11.62, 1.91, 13.5], [-13.96, 3.73, 13.5], [-9.95, 2.2, 13.5], [-12.3, 3.44, 13.5], [-11.95, 1.11, 14.86], [-9.61, 4.53, 14.86], [-9.38, 0.94, 15.08], [-11.72, 4.7, 15.08], [-11.72, 1.88, 16.76], [-9.38, 3.75, 16.76], [-9.61, 1.71, 16.98], [-11.95, 3.93, 16.98], [-11.62, 4.72, 18.35], [-13.96, 0.91, 18.35], [-9.95, 5.02, 18.35], [-12.3, 0.62, 18.35], [-11.95, 3.93, 19.71], [-9.61, 1.71, 19.71], [-9.4, 3.76, 19.94], [-11.73, 1.88, 19.94], [-11.77, 4.71, 21.64], [-9.34, 0.93, 21.6], [-9.65, 4.56, 21.81], [-12.01, 1.14, 21.82], [-11.62, 1.91, 23.19], [-13.97, 3.73, 23.25], [-9.96, 2.21, 23.12], [-12.3, 3.45, 23.27], [-11.86, 1.07, 24.55], [-9.53, 4.5, 24.55], [-9.52, 0.93, 24.73], [-11.59, 4.69, 24.83], [-6.99, 1.9, 7.15], [-4.65, 3.74, 7.15], [-4.9, 1.73, 7.25], [-7.24, 3.91, 7.26], [-6.93, 4.71, 8.62], [-9.27, 0.93, 8.62], [-5.26, 5.02, 8.65], [-7.6, 0.61, 8.65], [-7.26, 3.92, 10.01], [-4.92, 1.71, 10.01], [-4.7, 3.76, 10.24], [-7.04, 1.88, 10.24], [-7.04, 4.7, 11.91], [-4.69, 0.94, 11.91], [-4.92, 4.53, 12.14], [-7.27, 1.11, 12.14], [-6.93, 1.91, 13.5], [-9.27, 3.73, 13.5], [-5.27, 2.2, 13.5], [-7.61, 3.44, 13.5], [-7.27, 1.11, 14.86], [-4.92, 4.53, 14.86], [-4.69, 0.94, 15.08], [-7.04, 4.7, 15.08], [-7.04, 1.88, 16.76], [-4.69, 3.75, 16.76], [-4.92, 1.71, 16.98], [-7.27, 3.93, 16.98], [-6.93, 4.72, 18.35], [-9.27, 0.91, 18.35], [-5.27, 5.02, 18.35], [-7.61, 0.62, 18.35], [-7.27, 3.93, 19.71], [-4.92, 1.71, 19.71], [-4.68, 3.75, 19.93], [-7.03, 1.88, 19.94], [-6.99, 4.7, 21.6], [-4.75, 0.94, 21.64], [-4.88, 4.48, 21.84], [-7.21, 1.09, 21.83], [-6.97, 1.91, 23.24], [-9.27, 3.74, 23.16], [-5.27, 2.15, 23.29], [-7.61, 3.45, 23.1], [-7.44, 1.2, 24.58], [-5.1, 4.52, 24.56], [-4.54, 0.82, 24.77], [-7.23, 4.81, 24.73], [-2.31, 1.9, 7.15], [-18.71, 3.74, 7.15], [-0.22, 1.73, 7.25], [-2.56, 3.91, 7.26], [-2.24, 4.71, 8.62], [-4.58, 0.93, 8.62], [-0.57, 5.02, 8.65], [-2.92, 0.61, 8.65], [-2.58, 3.92, 10.01], [-0.23, 1.71, 10.01], [-0.01, 3.76, 10.24], [-2.35, 1.88, 10.24], [-2.35, 4.7, 11.91], [-0.01, 0.94, 11.91], [-0.24, 4.53, 12.14], [-2.58, 1.11, 12.14], [-2.24, 1.91, 13.5], [-4.59, 3.73, 13.5], [-0.58, 2.2, 13.5], [-2.92, 3.44, 13.5], [-2.58, 1.11, 14.86], [-0.24, 4.53, 14.86], [-0.01, 0.94, 15.08], [-2.35, 4.7, 15.08], [-2.35, 1.88, 16.76], [-0.01, 3.75, 16.76], [-0.24, 1.71, 16.98], [-2.58, 3.93, 16.98], [-2.24, 4.72, 18.35], [-4.59, 0.91, 18.35], [-0.58, 5.02, 18.35], [-2.92, 0.62, 18.35], [-2.58, 3.93, 19.71], [-0.24, 1.71, 19.71], [-0.03, 3.76, 19.95], [-2.36, 1.88, 19.94], [-2.41, 4.7, 21.66], [-18.72, 0.92, 21.61], [-0.28, 4.54, 21.83], [-2.64, 1.14, 21.83], [-2.24, 1.89, 23.2], [-4.62, 3.71, 23.25], [-0.58, 2.19, 23.14], [-2.94, 3.44, 23.33], [-2.47, 1.04, 24.55], [-0.17, 4.47, 24.58], [-0.11, 0.89, 24.75], [-2.22, 4.67, 24.87], [-16.37, 1.9, 7.15], [-14.02, 3.74, 7.15], [-14.28, 1.73, 7.25], [-16.62, 3.91, 7.26], [-16.3, 4.71, 8.62], [-18.64, 0.93, 8.62], [-14.63, 5.02, 8.65], [-16.98, 0.61, 8.65], [-16.64, 3.92, 10.01], [-14.29, 1.71, 10.01], [-14.07, 3.76, 10.24], [-16.41, 1.88, 10.24], [-16.41, 4.7, 11.91], [-14.07, 0.94, 11.91], [-14.3, 4.53, 12.14], [-16.64, 1.11, 12.14], [-16.3, 1.91, 13.5], [-18.65, 3.73, 13.5], [-14.64, 2.2, 13.5], [-16.98, 3.44, 13.5], [-16.64, 1.11, 14.86], [-14.3, 4.53, 14.86], [-14.07, 0.94, 15.08], [-16.41, 4.7, 15.08], [-16.41, 1.88, 16.76], [-14.07, 3.75, 16.76], [-14.3, 1.71, 16.98], [-16.64, 3.93, 16.98], [-16.3, 4.72, 18.35], [-18.65, 0.91, 18.35], [-14.64, 5.02, 18.35], [-16.98, 0.62, 18.35], [-16.64, 3.93, 19.71], [-14.3, 1.71, 19.71], [-14.05, 3.75, 19.93], [-16.4, 1.88, 19.94], [-16.37, 4.69, 21.6], [-14.1, 0.94, 21.64], [-14.27, 4.49, 21.83], [-16.6, 1.09, 21.84], [-16.31, 1.91, 23.22], [-18.65, 3.73, 23.18], [-14.64, 2.17, 23.27], [-16.97, 3.45, 23.14], [-16.76, 1.17, 24.57], [-14.37, 4.55, 24.57], [-13.94, 0.88, 24.82], [-16.47, 4.8, 24.7], [-16.65, 2.8, 43.25], [-18.53, 0.01, 43.19], [-16.65, 5.63, 40.66], [-18.53, 2.82, 40.71], [-16.65, 2.81, 37.92], [-18.52, 5.63, 37.92], [-16.65, 5.63, 35.27], [-18.52, 2.81, 35.27], [-16.65, 2.81, 32.63], [-18.52, 5.63, 32.63], [-16.62, 5.63, 29.91], [-18.56, 2.91, 29.9], [-16.67, 2.6, 26.67], [-18.46, 0.4, 27.25], [-1.66, 2.8, 43.25], [-3.53, 0.01, 43.19], [-1.65, 5.63, 40.66], [-3.53, 2.82, 40.71], [-1.65, 2.81, 37.92], [-3.52, 5.63, 37.92], [-1.65, 5.63, 35.27], [-3.52, 2.81, 35.27], [-1.65, 2.81, 32.63], [-3.52, 5.63, 32.63], [-1.63, 5.54, 30.13], [-3.54, 2.74, 29.93], [-1.76, 2.56, 27.51], [-3.33, 5.31, 27.17], [-5.41, 2.8, 43.25], [-7.28, 0.01, 43.19], [-5.4, 5.63, 40.66], [-7.28, 2.82, 40.71], [-5.4, 2.81, 37.92], [-7.27, 5.63, 37.92], [-5.4, 5.63, 35.27], [-7.27, 2.81, 35.27], [-5.4, 2.81, 32.63], [-7.27, 5.63, 32.63], [-5.39, 0.03, 29.89], [-7.36, 2.62, 29.87], [-5.22, 3.02, 26.6], [-7.18, 4.97, 27.23], [-9.16, 2.8, 43.25], [-11.03, 0.01, 43.19], [-9.15, 5.63, 40.66], [-11.03, 2.82, 40.71], [-9.15, 2.81, 37.92], [-11.02, 5.63, 37.92], [-9.15, 5.63, 35.27], [-11.02, 2.81, 35.27], [-9.15, 2.81, 32.63], [-11.02, 5.63, 32.63], [-9.13, 5.63, 30.02], [-11.08, 2.73, 29.85], [-9.24, 2.88, 27.15], [-10.95, 5.38, 27.26], [-12.91, 2.8, 43.25], [-14.78, 0.01, 43.19], [-12.9, 5.63, 40.66], [-14.78, 2.82, 40.71], [-12.9, 2.81, 37.92], [-14.77, 5.63, 37.92], [-12.9, 5.63, 35.27], [-14.77, 2.81, 35.27], [-12.9, 2.81, 32.63], [-14.77, 5.63, 32.63], [-12.82, 0.11, 30.08], [-14.79, 2.92, 29.95], [-13.21, 3.23, 27.46], [-14.62, 0.53, 27.23]], "relaxed_positions_A": [[-11.68, 1.9, 7.15], [-9.34, 3.74, 7.15], [-9.59, 1.73, 7.25], [-11.93, 3.91, 7.26], [-11.61, 4.71, 8.62], [-13.96, 0.93, 8.62], [-9.95, 5.02, 8.65], [-12.29, 0.61, 8.65], [-11.95, 3.92, 10.01], [-9.6, 1.71, 10.01], [-9.38, 3.76, 10.24], [-11.73, 1.88, 10.24], [-11.72, 4.7, 11.91], [-9.38, 0.94, 11.91], [-9.61, 4.53, 12.14], [-11.95, 1.11, 12.14], [-11.62, 1.91, 13.5], [-13.96, 3.73, 13.5], [-9.95, 2.2, 13.5], [-12.3, 3.44, 13.5], [-11.95, 1.11, 14.86], [-9.61, 4.53, 14.86], [-9.38, 0.94, 15.08], [-11.72, 4.7, 15.08], [-11.72, 1.88, 16.76], [-9.38, 3.75, 16.76], [-9.61, 1.71, 16.98], [-11.95, 3.93, 16.98], [-11.62, 4.72, 18.35], [-13.96, 0.91, 18.35], [-9.95, 5.02, 18.35], [-12.3, 0.62, 18.35], [-11.95, 3.93, 19.71], [-9.61, 1.71, 19.71], [-9.4, 3.76, 19.95], [-11.73, 1.88, 19.94], [-11.77, 4.72, 21.63], [-9.33, 0.93, 21.59], [-9.65, 4.56, 21.84], [-12.01, 1.14, 21.82], [-11.61, 1.91, 23.18], [-13.96, 3.72, 23.25], [-9.95, 2.2, 23.11], [-12.29, 3.45, 23.27], [-11.84, 1.08, 24.56], [-9.54, 4.47, 24.59], [-9.51, 0.91, 24.7], [-11.61, 4.7, 24.82], [-6.99, 1.9, 7.15], [-4.65, 3.74, 7.15], [-4.9, 1.73, 7.25], [-7.24, 3.91, 7.26], [-6.93, 4.71, 8.62], [-9.27, 0.93, 8.62], [-5.26, 5.02, 8.65], [-7.6, 0.61, 8.65], [-7.26, 3.92, 10.01], [-4.92, 1.71, 10.01], [-4.7, 3.76, 10.24], [-7.04, 1.88, 10.24], [-7.04, 4.7, 11.91], [-4.69, 0.94, 11.91], [-4.92, 4.53, 12.14], [-7.27, 1.11, 12.14], [-6.93, 1.91, 13.5], [-9.27, 3.73, 13.5], [-5.27, 2.2, 13.5], [-7.61, 3.44, 13.5], [-7.27, 1.11, 14.86], [-4.92, 4.53, 14.86], [-4.69, 0.94, 15.08], [-7.04, 4.7, 15.08], [-7.04, 1.88, 16.76], [-4.69, 3.75, 16.76], [-4.92, 1.71, 16.98], [-7.27, 3.93, 16.98], [-6.93, 4.72, 18.35], [-9.27, 0.91, 18.35], [-5.27, 5.02, 18.35], [-7.61, 0.62, 18.35], [-7.27, 3.93, 19.71], [-4.92, 1.71, 19.71], [-4.68, 3.75, 19.93], [-7.03, 1.89, 19.93], [-6.99, 4.69, 21.6], [-4.75, 0.94, 21.64], [-4.87, 4.48, 21.86], [-7.2, 1.1, 21.84], [-6.96, 1.91, 23.24], [-9.26, 3.72, 23.17], [-5.27, 2.15, 23.31], [-7.6, 3.46, 23.12], [-7.44, 1.19, 24.59], [-5.09, 4.51, 24.58], [-4.52, 0.8, 24.77], [-7.2, 4.82, 24.73], [-2.31, 1.9, 7.15], [-18.71, 3.74, 7.15], [-0.22, 1.73, 7.25], [-2.56, 3.91, 7.26], [-2.24, 4.71, 8.62], [-4.58, 0.93, 8.62], [-0.57, 5.02, 8.65], [-2.92, 0.61, 8.65], [-2.58, 3.92, 10.01], [-0.23, 1.71, 10.01], [-0.01, 3.76, 10.24], [-2.35, 1.88, 10.24], [-2.35, 4.7, 11.91], [-0.01, 0.94, 11.91], [-0.24, 4.53, 12.14], [-2.58, 1.11, 12.14], [-2.24, 1.91, 13.5], [-4.59, 3.73, 13.5], [-0.58, 2.2, 13.5], [-2.92, 3.44, 13.5], [-2.58, 1.11, 14.86], [-0.24, 4.53, 14.86], [-0.01, 0.94, 15.08], [-2.35, 4.7, 15.08], [-2.35, 1.88, 16.76], [-0.01, 3.75, 16.76], [-0.24, 1.71, 16.98], [-2.58, 3.93, 16.98], [-2.24, 4.72, 18.35], [-4.59, 0.91, 18.35], [-0.58, 5.02, 18.35], [-2.92, 0.62, 18.35], [-2.58, 3.93, 19.71], [-0.24, 1.71, 19.71], [-0.03, 3.76, 19.95], [-2.36, 1.88, 19.94], [-2.41, 4.7, 21.66], [-18.72, 0.92, 21.6], [-0.27, 4.54, 21.85], [-2.64, 1.14, 21.84], [-2.23, 1.9, 23.21], [-4.61, 3.7, 23.26], [-0.57, 2.19, 23.15], [-2.93, 3.43, 23.34], [-2.46, 1.04, 24.57], [-0.16, 4.46, 24.6], [-0.1, 0.88, 24.75], [-2.2, 4.66, 24.87], [-16.37, 1.9, 7.15], [-14.02, 3.74, 7.15], [-14.28, 1.73, 7.25], [-16.62, 3.91, 7.26], [-16.3, 4.71, 8.62], [-18.64, 0.93, 8.62], [-14.63, 5.02, 8.65], [-16.98, 0.61, 8.65], [-16.64, 3.92, 10.01], [-14.29, 1.71, 10.01], [-14.07, 3.76, 10.24], [-16.41, 1.88, 10.24], [-16.41, 4.7, 11.91], [-14.07, 0.94, 11.91], [-14.3, 4.53, 12.14], [-16.64, 1.11, 12.14], [-16.3, 1.91, 13.5], [-18.65, 3.73, 13.5], [-14.64, 2.2, 13.5], [-16.98, 3.44, 13.5], [-16.64, 1.11, 14.86], [-14.3, 4.53, 14.86], [-14.07, 0.94, 15.08], [-16.41, 4.7, 15.08], [-16.41, 1.88, 16.76], [-14.07, 3.75, 16.76], [-14.3, 1.71, 16.98], [-16.64, 3.93, 16.98], [-16.3, 4.72, 18.35], [-18.65, 0.91, 18.35], [-14.64, 5.02, 18.35], [-16.98, 0.62, 18.35], [-16.64, 3.93, 19.71], [-14.3, 1.71, 19.71], [-14.06, 3.75, 19.93], [-16.41, 1.88, 19.93], [-16.37, 4.69, 21.59], [-14.11, 0.94, 21.64], [-14.27, 4.48, 21.85], [-16.59, 1.09, 21.85], [-16.3, 1.92, 23.23], [-18.64, 3.72, 23.19], [-14.63, 2.17, 23.29], [-16.96, 3.45, 23.15], [-16.76, 1.17, 24.59], [-14.34, 4.54, 24.59], [-13.91, 0.88, 24.82], [-16.44, 4.81, 24.7], [-16.66, 2.81, 43.16], [-18.53, 0.02, 43.09], [-16.65, 5.63, 40.56], [-18.53, 2.82, 40.62], [-16.65, 2.82, 37.83], [-18.53, 5.64, 37.83], [-16.65, 5.64, 35.18], [-18.53, 2.82, 35.18], [-16.65, 2.82, 32.54], [-18.53, 5.64, 32.54], [-16.62, 5.57, 29.89], [-18.56, 2.93, 29.9], [-16.71, 2.59, 26.66], [-18.46, 0.39, 27.29], [-1.66, 2.81, 43.16], [-3.54, 0.02, 43.09], [-1.65, 5.63, 40.56], [-3.54, 2.82, 40.62], [-1.66, 2.82, 37.83], [-3.53, 5.64, 37.83], [-1.66, 5.64, 35.18], [-3.53, 2.82, 35.18], [-1.66, 2.82, 32.54], [-3.53, 5.64, 32.54], [-1.62, 5.51, 30.04], [-3.54, 2.73, 29.93], [-1.81, 2.48, 27.44], [-3.32, 5.28, 27.2], [-5.41, 2.81, 43.16], [-7.29, 0.02, 43.09], [-5.4, 5.63, 40.56], [-7.28, 2.82, 40.62], [-5.4, 2.82, 37.83], [-7.28, 5.64, 37.83], [-5.4, 5.64, 35.18], [-7.28, 2.82, 35.18], [-5.4, 2.82, 32.54], [-7.28, 5.64, 32.54], [-5.39, 0.1, 29.88], [-7.3, 2.63, 29.93], [-5.24, 3.01, 26.6], [-7.18, 4.97, 27.25], [-9.16, 2.81, 43.16], [-11.04, 0.02, 43.09], [-9.15, 5.63, 40.56], [-11.03, 2.82, 40.62], [-9.15, 2.82, 37.83], [-11.03, 5.64, 37.83], [-9.15, 5.64, 35.18], [-11.03, 2.82, 35.18], [-9.15, 2.82, 32.54], [-11.03, 5.64, 32.54], [-9.11, 5.69, 29.92], [-11.08, 2.72, 29.88], [-9.29, 2.96, 26.94], [-11.01, 5.36, 27.29], [-12.91, 2.81, 43.16], [-14.79, 0.02, 43.09], [-12.9, 5.63, 40.56], [-14.78, 2.82, 40.62], [-12.9, 2.82, 37.83], [-14.78, 5.64, 37.83], [-12.9, 5.64, 35.18], [-14.78, 2.82, 35.18], [-12.9, 2.82, 32.54], [-14.78, 5.64, 32.54], [-12.83, 0.15, 30.0], [-14.81, 2.93, 29.94], [-13.28, 3.27, 27.36], [-14.64, 0.52, 27.24]], "largest_force_eV_per_A": 0.066}, "notes_on_the_results": {"warnings": ["The comparison with measurements had no search of the whole zone, and took every spin–orbit shift from r²SCAN, so it doesn't test how the edges of TlCl are found here."]}, "run_times": ["structure search with the learned potential PET-MAD and D3 (262 atoms): 632 s on 16 vCPUs (AMD EPYC).", "r²SCAN+rVV10 potentials and edges of a bulk crystal in our DFT code, 2 runs (2 to 12 atoms): 4 to 14 s each on 16 vCPUs (AMD EPYC, Intel Xeon).", "HSE06 band edges of a bulk crystal in our DFT code, 2 runs (2 to 12 atoms): 4 to 14 s each on 16 vCPUs (AMD EPYC).", "r²SCAN+rVV10 relaxation of a slab in our DFT code, 3 runs (70 to 262 atoms): 112 to 2,568 s each on 16 vCPUs (AMD EPYC, Intel Xeon).", "r²SCAN+rVV10 single point of a slab in our DFT code, 3 runs (70 to 262 atoms): 61 to 561 s each on 16 vCPUs (Intel Xeon).", "HSE06 band edges of Mg₂PN₃, at listed points and over the zone, in our DFT code (12 atoms): 14 s on 16 vCPUs (AMD EPYC).", "HSE06 band edges of TlCl, at listed points and over the zone, in our DFT code (2 atoms): 6 s on 16 vCPUs (AMD EPYC).", "HSE06 band edges of TlCl over the zone, without and with spin–orbit coupling, each started from r²SCAN, in our DFT code (2 atoms): 19 s on 16 vCPUs (Intel Xeon)."]}